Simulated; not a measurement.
{"material": "amorphous Si₇₇Mg₂₃ oxynitride with 14% N", "family": "silicate, aluminate and oxynitride glasses", "design": {"Al": 0, "Mg": 23, "Sr": 0, "La": 0, "Y": 0, "Sc": 0, "Ta": 0, "Ti": 0, "nitrogen": 14}, "nominal_atomic_percent": {"Si": 29.01, "Mg": 8.66, "O": 53.6, "N": 8.72}, "method": "One small cell of this glass, which a learned potential quenched from the melt. r²SCAN in the DFT code relaxed the atoms without spin, in a cell whose volume the potential had set, and HSE06 was run on the result. A gap lies between a cell's highest filled and lowest empty levels at Γ, so tail and defect states count. The formation energy is from the elements' crystals and O₂ and N₂ molecules, with no correction. The quench is many orders of magnitude faster than any real melt's, and the glass has no hydrogen or pores, so a deposited film may be denser or lighter. This composition may crystallise, unmix or lose nitrogen when it is really melted.", "check_against_measurements": "None of these values has been checked against measurements.", "atoms_in_the_cell": {"Mg": 7, "N": 8, "O": 43, "Si": 24}, "shows_crystalline_order": false, "formation_energy_ev_per_atom": -2.567, "r2scan_gap_ev": 3.724, "hse06_gap_ev": 4.714, "relaxation": {"converged": true, "steps": 6, "energy_change_ev": -0.107, "largest_force_left_ev_per_angstrom": 0.041}, "structure_from_the_learned_potential": {"cubic_cell_side_angstrom": 10.272, "positions_angstrom": {"Mg": [[2.953, 9.491, 6.877], [5.055, 4.382, 4.351], [0.958, 3.164, 4.631], [2.406, 0.86, 9.352], [9.562, 5.676, 4.671], [8.267, 3.114, 5.979], [3.572, 2.092, 2.271]], "N": [[7.591, 2.282, 4.26], [9.422, 4.217, 3.083], [7.996, 9.596, 3.805], [4.294, 6.004, 5.296], [9.848, 8.925, 10.05], [8.635, 6.307, 8.397], [7.877, 9.045, 8.6], [5.716, 0.126, 4.03]], "O": [[0.539, 4.461, 8.194], [3.217, 5.842, 0.907], [1.138, 0.562, 0.871], [8.434, 3.603, 9.16], [7.328, 0.248, 6.25], [3.193, 7.211, 3.13], [1.773, 8.07, 1.082], [0.638, 3.241, 0.956], [10.258, 9.961, 5.328], [8.048, 5.095, 6.031], [1.109, 5.746, 2.328], [4.792, 4.172, 10.067], [9.542, 1.58, 2.51], [8.555, 1.119, 10.165], [9.819, 5.361, 0.306], [6.21, 8.796, 1.719], [1.588, 0.517, 7.334], [7.212, 7.712, 6.472], [5.46, 9.41, 7.631], [3.68, 1.849, 0.322], [10.064, 2.23, 5.932], [3.312, 9.511, 8.949], [0.885, 4.947, 5.625], [5.718, 6.067, 1.494], [4.46, 3.953, 2.485], [5.297, 7.769, 9.814], [2.319, 3.06, 6.348], [9.659, 7.509, 4.484], [5.874, 5.746, 7.532], [3.725, 0.876, 5.843], [3.999, 2.248, 8.155], [5.746, 7.701, 3.918], [3.859, 7.489, 7.585], [3.042, 5.149, 7.543], [3.298, 0.39, 3.127], [1.735, 2.356, 3.031], [3.683, 8.814, 5.088], [6.257, 2.138, 9.564], [5.003, 3.142, 5.784], [7.765, 7.208, 0.448], [7.6, 2.975, 1.456], [9.48, 0.688, 7.871], [0.125, 9.257, 2.667]], "Si": [[4.323, 6.027, 6.968], [0.182, 0.771, 6.562], [6.464, 9.026, 3.304], [4.549, 4.966, 1.197], [8.461, 2.788, 2.882], [7.423, 6.185, 7.082], [4.707, 2.614, 9.612], [4.209, 7.38, 4.38], [2.303, 6.759, 1.874], [9.595, 9.026, 4.096], [4.524, 8.534, 8.661], [3.829, 2.39, 6.522], [7.228, 0.67, 4.628], [0.613, 9.209, 1.139], [0.076, 4.646, 1.689], [8.993, 10.188, 9.183], [4.088, 0.06, 4.425], [1.66, 4.497, 6.973], [0.716, 1.874, 1.863], [8.622, 7.734, 9.447], [9.459, 4.905, 9.051], [6.228, 7.449, 0.816], [7.716, 2.507, 10.173], [7.0, 9.188, 7.163]]}}, "structure_relaxed_by_dft": {"cubic_cell_side_angstrom": 10.272, "positions_angstrom": {"Mg": [[2.929, 9.49, 6.855], [4.911, 4.44, 4.277], [0.939, 3.17, 4.618], [2.393, 0.829, 9.352], [9.583, 5.681, 4.694], [8.309, 3.126, 5.98], [3.561, 2.107, 2.213]], "N": [[7.634, 2.251, 4.288], [9.452, 4.186, 3.123], [8.012, 9.559, 3.841], [4.198, 6.033, 5.283], [9.832, 8.926, 10.085], [8.62, 6.299, 8.432], [7.878, 9.046, 8.62], [5.732, 0.097, 4.094]], "O": [[0.529, 4.464, 8.205], [3.197, 5.857, 0.807], [1.147, 0.555, 0.882], [8.453, 3.591, 9.19], [7.375, 0.244, 6.274], [3.26, 7.196, 3.041], [1.755, 8.063, 1.071], [0.588, 3.222, 0.944], [10.26, 9.956, 5.375], [8.067, 5.091, 6.06], [1.147, 5.715, 2.323], [4.818, 4.183, 10.025], [9.543, 1.556, 2.527], [8.536, 1.101, 10.223], [9.814, 5.379, 0.335], [6.184, 8.804, 1.757], [1.578, 0.514, 7.375], [7.247, 7.699, 6.482], [5.481, 9.383, 7.601], [3.68, 1.862, 0.257], [10.071, 2.228, 5.958], [3.326, 9.513, 8.911], [0.887, 4.931, 5.631], [5.699, 6.075, 1.478], [4.405, 3.978, 2.414], [5.313, 7.793, 9.811], [2.295, 3.042, 6.363], [9.713, 7.505, 4.512], [5.859, 5.729, 7.487], [3.71, 0.876, 5.835], [4.091, 2.284, 8.092], [5.749, 7.679, 3.946], [3.855, 7.486, 7.582], [3.042, 5.127, 7.545], [3.346, 0.429, 3.099], [1.739, 2.385, 3.004], [3.639, 8.829, 5.035], [6.272, 2.136, 9.576], [4.914, 3.176, 5.667], [7.765, 7.249, 0.491], [7.612, 2.986, 1.479], [9.477, 0.714, 7.918], [0.149, 9.26, 2.703]], "Si": [[4.3, 6.026, 6.947], [0.172, 0.776, 6.601], [6.472, 9.01, 3.344], [4.53, 4.99, 1.131], [8.474, 2.767, 2.905], [7.429, 6.18, 7.098], [4.727, 2.628, 9.566], [4.189, 7.397, 4.353], [2.308, 6.745, 1.828], [9.618, 9.02, 4.131], [4.54, 8.537, 8.639], [3.817, 2.399, 6.481], [7.253, 0.639, 4.648], [0.604, 9.207, 1.17], [0.079, 4.632, 1.711], [8.978, 10.19, 9.219], [4.091, 0.076, 4.415], [1.649, 4.484, 6.976], [0.705, 1.87, 1.876], [8.612, 7.737, 9.472], [9.461, 4.901, 9.083], [6.216, 7.476, 0.841], [7.727, 2.502, 10.204], [7.031, 9.175, 7.163]]}}, "run_times": ["a learned potential's quench at 7 K/ps in LAMMPS, 4 melts to a run, 4 runs (396 to 403 atoms): 2,985 to 4,294 s each on 4 vCPUs (AMD EPYC, Intel Xeon).", "a learned potential's quench of 6 small cells in LAMMPS (77 atoms): 279 s on 4 vCPUs (AMD EPYC).", "r²SCAN relaxation, 6 runs (77 to 82 atoms): 28 to 78 s each on 16 vCPUs (AMD EPYC, Intel Xeon).", "r²SCAN single point, 6 runs (77 to 82 atoms): 6 to 16 s each on 16 vCPUs (AMD EPYC, Intel Xeon).", "HSE06 single point, 6 runs (77 to 82 atoms): 13 to 51 s each on 16 vCPUs (AMD EPYC, Intel Xeon)."]}